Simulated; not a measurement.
{"series": "Adsorption of H on TiN(111), beyond DFT", "what_changes": "how the surface is ended", "about": "These values are gathered from the members' own records, and the series may have further members that aren't given here. A pair of members is compared in the methods that have both. The methods disagree on it if two put it in opposite orders, each by more than any stated margin, and it's otherwise too close to tell if one is within that margin. Signs are counted likewise. A percentage is null where the mean size is within the margin. Agreement between methods doesn't show that they're right.", "quantities": [{"quantity": "adsorption energy, in eV", "methods_and_checks": ["Plane-wave PAW DFT, with one adsorbate in a periodic slab's cell. A learned potential proposed the poses, r²SCAN+rVV10 relaxed the best, and the other functionals took its lowest structure, which they relaxed again on metals and left as it was elsewhere, so another form may be lower in them. Each value is for the lowest structure found in which the adsorbate stays whole, counted from the clean slab and the free adsorbate, and is negative for binding. A member that reacted in every start, or in effect in its lowest structure, is missing. Reactions weren't searched for and no barrier was calculated, so a member with no remark on a lower product may be only metastable too. Members can also differ in their cell, as each one's coverage shows, and unlike surfaces in their slab's thickness and in how fully they're ended. The methods beyond DFT are single points on r²SCAN+rVV10's structures. The RPA takes the whole slab and PBEsol's orbitals, and rSE adds renormalised single excitations. A CCSD(T)-corrected value is RPA+rSE's on the slab, or failing that r²SCAN+rVV10's, plus CCSD(T)'s difference from it on a capped cluster."], "members": [{"member": "TiN(111), with a full layer of NH in the places of the next N", "note": "1.1 per nm²; H bonded to the surface's N at 1.02 Å; in r²SCAN+rVV10 its class is unchecked against measurements; in RPA its class is unchecked against measurements", "RPA": -2.2, "r²SCAN+rVV10": -2.1, "rev-vdW-DF2": -2.25, "vdW-DF2": -2.01, "RPBE": -1.98}, {"member": "TiN(111), with a full layer of O in the places of the next N", "note": "1.1 per nm²; H bonded to the surface's O at 0.96 Å; in r²SCAN+rVV10 its class is unchecked against measurements; in RPA its class is unchecked against measurements", "RPA": -2.53, "r²SCAN+rVV10": -2.37, "rev-vdW-DF2": -2.49, "vdW-DF2": -2.29, "RPBE": -2.24}, {"member": "TiN(111), with a full layer of O in the places of the next N, and H on one O in three", "note": "1.1 per nm²; H bonded to the surface's O at 0.96 Å; the search also met a lower product of a reaction, at -2.60 eV in r²SCAN+rVV10; in r²SCAN+rVV10 its class is unchecked against measurements; in RPA its class is unchecked against measurements", "RPA": -1.98, "r²SCAN+rVV10": -1.8, "rev-vdW-DF2": -1.94, "vdW-DF2": -1.79, "RPBE": -1.7}], "agreement": {"margin": 0.05, "all methods": {"on_each_member's_sign": {"agree": 3, "disagree": 0}, "on_each_pair's_order": {"agree": 3, "disagree": 0}}, "r²SCAN+rVV10 against RPA": {"on_each_member's_sign": {"agree": 3, "disagree": 0}, "on_each_pair's_order": {"agree": 3, "disagree": 0}, "mean_difference": 0.147, "mean_absolute_difference_as_percent_of_the_mean_size": 6.6, "mean_absolute_difference_in_changes_between_members_as_percent_of_their_mean_size": 14.5}, "rev-vdW-DF2 against RPA": {"on_each_member's_sign": {"agree": 3, "disagree": 0}, "on_each_pair's_order": {"agree": 3, "disagree": 0}, "mean_difference": 0.01, "mean_absolute_difference_as_percent_of_the_mean_size": 1.9, "mean_absolute_difference_in_changes_between_members_as_percent_of_their_mean_size": 16.4}, "vdW-DF2 against RPA": {"on_each_member's_sign": {"agree": 3, "disagree": 0}, "on_each_pair's_order": {"agree": 3, "disagree": 0}, "mean_difference": 0.207, "mean_absolute_difference_as_percent_of_the_mean_size": 9.2, "mean_absolute_difference_in_changes_between_members_as_percent_of_their_mean_size": 9.1}, "RPBE against RPA": {"on_each_member's_sign": {"agree": 3, "disagree": 0}, "on_each_pair's_order": {"agree": 3, "disagree": 0}, "mean_difference": 0.263, "mean_absolute_difference_as_percent_of_the_mean_size": 11.8, "mean_absolute_difference_in_changes_between_members_as_percent_of_their_mean_size": 12.7}}}]}